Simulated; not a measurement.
{"series": "Interstitials diffusing along the Σ9 (221)[1-10] symmetric tilt boundary of TiN (rock salt)", "what_changes": "the moving element", "about": "These values are gathered from the members' own records, and the series may have further members that aren't given here. A pair of members is compared in the methods that have both. The methods disagree on it if two put it in opposite orders, each by more than any stated margin, and it's otherwise too close to tell if one is within that margin. Signs are counted likewise. A percentage is null where the mean size is within the margin. Agreement between methods doesn't show that they're right.", "quantities": [{"quantity": "migration barrier in the easiest direction, in eV", "methods_and_checks": ["r²SCAN forms and saddles in the DFT code, from a learned potential's search, with the other methods as single points on those structures, scaled to their own lattices. They're at 0 K, with one defect in a small periodic cell. Each migration barrier counts from the lowest state in its own cell, so a boundary that binds the mover can have a higher one than the crystal and still carry more. A migration barrier leaves out the cost of forming the defect. No antisites were sought. Too few measurements could be compared to pass or fail our migration barriers in conducting compounds. The mean error of r²SCAN was 1.56 eV for 3 loosely measured activation energies of guests in films of TiN (205% of their size, with all of ours too high). Such measurements disagree widely, and a film may have open gaps between its grains."], "members": [{"member": "the N interstitial", "r²SCAN": 2.88, "RPBE": 2.57}, {"member": "O as an interstitial, or on a site beside an interstitial N atom", "r²SCAN": 2.37, "RPBE": 2.08}, {"member": "the Ti interstitial", "r²SCAN": 3.15, "RPBE": 2.89}, {"member": "Cu as an interstitial", "r²SCAN": 1.39, "RPBE": 1.36}], "agreement": {"margin": 0.05, "all methods": {"on_each_member's_sign": {"agree": 4, "disagree": 0}, "on_each_pair's_order": {"agree": 6, "disagree": 0}}, "RPBE against r²SCAN": {"on_each_member's_sign": {"agree": 4, "disagree": 0}, "on_each_pair's_order": {"agree": 6, "disagree": 0}, "mean_difference": -0.222, "mean_absolute_difference_as_percent_of_the_mean_size": 9.1, "mean_absolute_difference_in_changes_between_members_as_percent_of_their_mean_size": 15.0}}}, {"quantity": "segregation energy of the lowest state, in eV (negative where it's bound)", "methods_and_checks": [{"for": ["the N interstitial", "O as an interstitial, or on a site beside an interstitial N atom"], "about": "r²SCAN forms and saddles in the DFT code, from a learned potential's search, with the other methods as single points on those structures, scaled to their own lattices. They're at 0 K, with one defect in a small periodic cell. Each migration barrier counts from the lowest state in its own cell, so a boundary that binds the mover can have a higher one than the crystal and still carry more. A migration barrier leaves out the cost of forming the defect. No antisites were sought. Too few measurements could be compared to pass or fail our migration barriers in conducting compounds. The mean error of r²SCAN was 1.56 eV for 3 loosely measured activation energies of guests in films of TiN (205% of their size, with all of ours too high). Such measurements disagree widely, and a film may have open gaps between its grains."}, {"for": ["the Ti interstitial", "Cu as an interstitial"], "about": "r²SCAN forms and saddles in the DFT code, from a learned potential's search, with the other methods as single points on those structures, scaled to their own lattices. They're at 0 K, with one defect in a small periodic cell. Each migration barrier counts from the lowest state in its own cell, so a boundary that binds the mover can have a higher one than the crystal and still carry more. A migration barrier leaves out the cost of forming the defect. No antisites were sought. Too few measurements could be compared to pass or fail our migration barriers in conducting compounds. The mean error of r²SCAN was 1.56 eV for 3 loosely measured activation energies of guests in films of TiN (205% of their size, with all of ours too high). Such measurements disagree widely, and a film may have open gaps between its grains. The perfect crystal's energy, from which a segregation energy counts, is corrected to a cell of 432 sites, by r²SCAN's change there, in every method. "}], "members": [{"member": "the N interstitial", "r²SCAN": -5.38, "RPBE": -4.77}, {"member": "O as an interstitial, or on a site beside an interstitial N atom", "r²SCAN": -5.93, "RPBE": -5.4}, {"member": "the Ti interstitial", "r²SCAN": -9.05, "RPBE": -8.33}, {"member": "Cu as an interstitial", "r²SCAN": -6.41, "RPBE": -6.01}], "agreement": {"margin": 0.05, "all methods": {"on_each_member's_sign": {"agree": 4, "disagree": 0}, "on_each_pair's_order": {"agree": 6, "disagree": 0}}, "RPBE against r²SCAN": {"on_each_member's_sign": {"agree": 4, "disagree": 0}, "on_each_pair's_order": {"agree": 6, "disagree": 0}, "mean_difference": 0.565, "mean_absolute_difference_as_percent_of_the_mean_size": 8.4, "mean_absolute_difference_in_changes_between_members_as_percent_of_their_mean_size": 9.1}}}, {"quantity": "migration barrier in the easiest direction less the perfect crystal's, in eV"}, {"quantity": "activation energy of that mover's dilute flux in the easiest direction less the perfect crystal's, in eV (with the segregation energy counted)", "methods_and_checks": [{"for": ["the N interstitial", "O as an interstitial, or on a site beside an interstitial N atom"], "about": "r²SCAN forms and saddles in the DFT code, from a learned potential's search, with the other methods as single points on those structures, scaled to their own lattices. They're at 0 K, with one defect in a small periodic cell. Each migration barrier counts from the lowest state in its own cell, so a boundary that binds the mover can have a higher one than the crystal and still carry more. A migration barrier leaves out the cost of forming the defect. No antisites were sought. Too few measurements could be compared to pass or fail our migration barriers in conducting compounds. The mean error of r²SCAN was 1.56 eV for 3 loosely measured activation energies of guests in films of TiN (205% of their size, with all of ours too high). Such measurements disagree widely, and a film may have open gaps between its grains."}, {"for": ["the Ti interstitial", "Cu as an interstitial"], "about": "r²SCAN forms and saddles in the DFT code, from a learned potential's search, with the other methods as single points on those structures, scaled to their own lattices. They're at 0 K, with one defect in a small periodic cell. Each migration barrier counts from the lowest state in its own cell, so a boundary that binds the mover can have a higher one than the crystal and still carry more. A migration barrier leaves out the cost of forming the defect. No antisites were sought. Too few measurements could be compared to pass or fail our migration barriers in conducting compounds. The mean error of r²SCAN was 1.56 eV for 3 loosely measured activation energies of guests in films of TiN (205% of their size, with all of ours too high). Such measurements disagree widely, and a film may have open gaps between its grains. The perfect crystal's energy, from which a segregation energy counts, is corrected to a cell of 432 sites, by r²SCAN's change there, in every method. "}], "members": [{"member": "the N interstitial", "r²SCAN": -3.74, "RPBE": -3.38}, {"member": "O as an interstitial, or on a site beside an interstitial N atom", "r²SCAN": -4.86, "RPBE": -4.41}, {"member": "the Ti interstitial", "r²SCAN": -6.06, "RPBE": -5.6}, {"member": "Cu as an interstitial", "r²SCAN": -6.22, "RPBE": -5.73}], "agreement": {"margin": 0.05, "all methods": {"on_each_member's_sign": {"agree": 4, "disagree": 0}, "on_each_pair's_order": {"agree": 6, "disagree": 0}}, "RPBE against r²SCAN": {"on_each_member's_sign": {"agree": 4, "disagree": 0}, "on_each_pair's_order": {"agree": 6, "disagree": 0}, "mean_difference": 0.44, "mean_absolute_difference_as_percent_of_the_mean_size": 8.4, "mean_absolute_difference_in_changes_between_members_as_percent_of_their_mean_size": 4.6}}}]}